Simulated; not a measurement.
{"property": "nucleation of a metal on a surface: a small cluster, flat against heaped", "metal": "Bi", "atoms": 4, "substrate": "bare TiC(100)", "series": ["Bi clusters on bare TiC(100), by the number of atoms", "Clusters of 4 atoms on bare TiC(100), by the metal", "Clusters of 4 Bi atoms, by the substrate"], "slab": "The slab was cut from the bulk crystal, with 4 atomic layers. The lowest 2 are held at the bulk's places. Its cell has 104 atoms. ", "method": "Plane-wave PAW DFT, with a dipole correction, a 3×3 k-mesh and 0.15 eV of Gaussian smearing, from which the energies are extrapolated to none. r²SCAN+rVV10 (cutoff 450 eV) chose the structures. RPBE (420 eV) and PBEsol (420 eV) relaxed those again wherever they give a value, with no wider search. All are on r²SCAN+rVV10's lattice. In the DFT code each final energy had a search for lower electronic states with collinear spins, which doesn't try every magnetic order. There is no spin–orbit, zero-point or thermal term, and no vibrations were calculated. The free atom is in each method's lowest state, which needn't be the real atom's.", "search": "The learned potentials PET-MAD-S v1.6.0 and PET-OMat-S v1.0.0 (with D3) and a third one relaxed 490 random, grown and altered starts, and any that split or came within 4.3 Å of its periodic image was dropped. r²SCAN+rVV10 at 450 eV on a 2×2 k-mesh shifted off Γ began to relax 16 of their low structures, and went on with 5, of which 3 had the full settings. A potential also chose some of the relaxations' steps, but every structure here ends on DFT's own forces (at most 0.06 eV/Å, or 0.08 in the other relaxed methods).", "definitions": "A cluster is heaped if an atom sits on top of others, or stands over 1.2 Å above one and clearly further from the slab, so an upright one counts. Any other is called flat, and can be tilted, puckered or even three-dimensional. Either may be a saddle. One under which a bond of the slab has parted counts apart, as reacted. Reactions, alloying and defects weren't searched for. But for their difference, the energies are of the lower of flat and heaped, and a positive binding is a gain.", "known_errors": "This method missed our own marks against measurements. In r²SCAN+rVV10, dimers' binding on metals had a median error of 47% (0.09 eV; always guessing the measured median gives 34%), too strong in 6 of 14, with the right sign in 10 of 11 changes over 0.1 eV. Lone atoms' binding, nearly all on metals, had a median error of 26% (0.53 eV; always guessing the measured median gives 15%), too strong in 21 of 26, with the right sign in 48 of 62 changes over 0.1 eV. Whether the flat cluster of six is the lower gave the observed wetting in 50 of 59 pairs, and wrongly said 'wets' in 9 and 'does not wet' in 0, while guessing that metals alone are wetted gets 50. No nitride, silica or passivated face was among these. A search of twice the effort from another seed, on 25 random pairs of this sort, ended over 0.1 eV lower for 8 of 129 structures and as much higher for 1 (by at most 1.2 eV, or 11% of that one's binding against free atoms). It found 6 forms that the first hadn't, and missed 3. With a denser mesh (and a metal one layer thicker) or a wider sheet, the binding per atom of 12 clusters of four against free atoms moved by at most 0.09 eV (2%). Heaped less flat moved by at most 0.11 eV (10% of its mean size), but for one case whose new search missed the lowest heap, by 2.0 eV.", "energies_eV": {"heaped less flat, for the whole cluster (positive if flat is lower)": {"r²SCAN+rVV10": 1.18, "RPBE": 0.83, "PBEsol": 1.22}, "binding per atom, against lone adatoms": {"r²SCAN+rVV10": 0.57, "RPBE": 0.53, "PBEsol": 0.57}, "binding of the last atom, against a lone adatom": {"r²SCAN+rVV10": 0.67, "RPBE": 0.62, "PBEsol": 0.72}, "binding per atom, against free atoms": {"r²SCAN+rVV10": 2.84, "RPBE": 2.19, "PBEsol": 3.22}, "binding against two clusters, of 2 and 2 atoms": {"r²SCAN+rVV10": 0.11, "RPBE": 0.08, "PBEsol": 0.19}}, "agreement_on_the_sign": {"heaped less flat, for the whole cluster (positive if flat is lower)": "all 3 methods agree", "binding per atom, against lone adatoms": "all 3 methods agree"}, "structures_in_r²SCAN+rVV10": {"surface_cell_ang": [[11.02, 0.0], [0.0, 11.02]], "flat": {"shape": "a line", "raised_atoms": 0, "distances_between_neighbours_ang": [3.04, 3.04, 3.31], "each_atom's_nearest_in_the_slab_ang": ["C 2.26", "C 2.27", "C 2.27", "C 2.26"], "heights_over_the_clean_slab's_highest_atom_but_H_ang": [2.22, 2.27, 2.27, 2.22], "largest_move_of_a_slab_atom_but_H_ang": 0.06, "bader_charge_e": 0.46, "atoms'_Hirshfeld_moments_muB": [0.0, 0.0, 0.0, 0.0], "moment_of_the_cell_muB": 0.0, "work_function_eV": 3.73, "binding_within_the_cluster_lifted_off_and_frozen_eV": 3.85, "binding_of_that_frozen_cluster_to_the_slab_eV": 7.5, "distance_to_its_periodic_image_ang": 6.1, "atoms_from_its_middle_ang": ["Bi -3.91 2.61 -0.03", "Bi -1.37 0.92 0.03", "Bi 1.37 -0.92 0.03", "Bi 3.91 -2.61 -0.03"], "nearest_slab_atoms_ang": ["C -3.82 2.55 -2.28", "C 3.82 -2.55 -2.28", "C -1.27 0.85 -2.24", "C 1.27 -0.85 -2.24", "Ti -5.96 2.12 -2.36", "Ti 5.96 -2.12 -2.36", "Ti 4.24 -4.70 -2.35", "Ti -4.24 4.70 -2.35", "Ti 1.67 -3.02 -2.32", "Ti -1.67 3.02 -2.32", "Ti -3.43 0.39 -2.33", "Ti 3.43 -0.39 -2.33", "Ti -0.88 -1.32 -2.33", "Ti 0.88 1.32 -2.33"]}, "heaped": {"shape": "three-dimensional", "raised_atoms": 1, "distances_between_neighbours_ang": [2.98, 2.99, 3.04, 3.2], "each_atom's_nearest_in_the_slab_ang": ["C 2.34", "C 2.35", "C 2.29", "Ti 3.77"], "heights_over_the_clean_slab's_highest_atom_but_H_ang": [2.33, 2.23, 2.31, 3.72], "largest_move_of_a_slab_atom_but_H_ang": 0.1, "bader_charge_e": 0.52, "atoms'_Hirshfeld_moments_muB": [0.0, 0.0, 0.0, 0.0], "moment_of_the_cell_muB": 0.0, "work_function_eV": 3.81, "binding_within_the_cluster_lifted_off_and_frozen_eV": 5.3, "binding_of_that_frozen_cluster_to_the_slab_eV": 4.87, "distance_to_its_periodic_image_ang": 6.5, "atoms_from_its_middle_ang": ["Bi -2.16 0.01 -0.31", "Bi 1.82 -2.35 -0.42", "Bi -0.13 2.48 -0.34", "Bi 0.48 -0.14 1.07"], "nearest_slab_atoms_ang": ["C 0.17 2.24 -2.60", "C -1.54 -0.32 -2.55", "C 1.02 -2.02 -2.60", "Ti 3.19 -1.55 -2.76", "Ti 1.42 -4.17 -2.77", "Ti -3.70 -0.74 -2.78", "Ti -2.02 1.85 -2.75", "Ti -0.28 4.39 -2.78", "C 3.57 -3.71 -2.65", "C -4.10 1.40 -2.66"]}}, "lone_adatom": {"binding_against_the_free_atom_eV": {"r²SCAN+rVV10": 2.27, "RPBE": 1.66, "PBEsol": 2.65}, "in_r²SCAN+rVV10": {"each_atom's_nearest_in_the_slab_ang": ["C 2.45, C 2.45, Ti 2.74, Ti 2.74"], "heights_over_the_clean_slab's_highest_atom_but_H_ang": [2.07], "largest_move_of_a_slab_atom_but_H_ang": 0.14, "bader_charge_e": 0.27, "atoms'_Hirshfeld_moments_muB": [0.0], "moment_of_the_cell_muB": 0.0, "work_function_eV": 4.18}}, "free_atom's_unpaired_electrons": {"r²SCAN+rVV10": 3.0, "RPBE": 3.0, "PBEsol": 3.0}, "clean_slab_in_r²SCAN+rVV10": {"work_function_eV": 4.5}, "other_runs": "Those of the lone adatom, the clean slab and the other references are in this pair's record of two atoms, and each smaller cluster's in its own.", "run_times": ["relaxations with a learned potential, and not DFT, 5 runs (108 atoms): 1 to 11 s each on one shared H100.", "search for a cluster's structures on the learned potential PET-MAD-S v1.6.0 (108 atoms): 509 s on 8 vCPUs (AMD EPYC).", "search for a cluster's structures on the learned potential PET-OMat-S v1.0.0 (108 atoms): 326 s on 8 vCPUs (AMD EPYC).", "r²SCAN+rVV10 points of a first look at a cluster, in the DFT code, 8 runs (108 atoms): 10 to 17 s each on one H100.", "r²SCAN+rVV10 points of a first look at a cluster (first steps chosen on PET-MAD-S v1.6.0, corrected to them), in the DFT code, 4 runs (108 atoms): 17 to 22 s each on one H100.", "r²SCAN+rVV10 points of a first look at a cluster (first steps chosen on PET-OMat-S v1.0.0, corrected to them), in the DFT code, 4 runs (108 atoms): 16 to 20 s each on one H100.", "r²SCAN+rVV10 points that relax a cluster, with the search for lower states, in the DFT code, 3 runs (108 atoms): 31 to 33 s each on one H100.", "RPBE points that relax a cluster, with the search for lower states, in the DFT code, 2 runs (108 atoms): 24 to 28 s each on one H100.", "PBEsol points that relax a cluster, with the search for lower states, in the DFT code, 2 runs (108 atoms): 28 to 29 s each on one H100.", "r²SCAN+rVV10 single points of a cluster lifted off its slab, with the search for lower states, in the DFT code, 2 runs (4 atoms): 10 to 11 s each on one H100."]}